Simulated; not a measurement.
{"formula": "RbBaAs3", "space_group": "C2/m", "property": "orbital make-up of the electronic states", "method": {"name": "r²SCAN+rVV10, with Löwdin's projections of the states", "program": "our DFT code", "known_error": "In our tests on 61 crystals, our DFT code and VASP agreed within 0.05 eV on a centre and 1 point on a share nine times in ten, but another choice of orbitals often changes a share by 10 to 60% of itself, and typically moves a centre by 0.1 eV, or by 0.3 for an early metal's d and 0.7 for a metal's p."}, "notes": ["Our DFT code projects the states on free atoms' orbitals, made orthogonal by Löwdin's method, and our own script averages over energy, so counts and shares are approximate.", "A shell's centre is the mean energy of the middle 80% of its filled states, over all its element's atoms, and its marks are the means around their 10% and 90% points. Its count includes its share of the bonds, so a formally empty shell has one too.", "Energies are from the valence-band top, and states are counted down to −17 eV. A shell may have gaps between its marks, so its centre is a mean and needn't be a level. Weight in a distant band can pull a mark far out, and the centre too.", "The shares of the highest filled and the lowest empty state are means over any states that are degenerate with them. Those within 0.3 eV can differ, since a flatter band nearby can outweigh that state.", "The rest of the states lies in shells that aren't named, such as most elements' outer s, or in no orbital, as between the atoms. Most metals' empty p shells aren't projected on, so their neighbours' counts and shares take in part of that weight.", "The empty d shell of Ba is projected on for the shares, and not for the counts.", "The d shell of Ba is wide enough to take in part of the neighbours' states, so its weight in the filled states can be too high.", "These states are calculated without spin–orbit coupling, which would split Ba 5p and Rb 4p."], "caution": "The crystal's structure or ground state is in some doubt; see the notes after the results.", "values": {"filled_shells": {"Rb 4p": {"electrons_per_atom": 6.0, "centre_eV": -12.33, "lower_mark_eV": -12.6, "upper_mark_eV": -12.0}, "Ba 5p": {"electrons_per_atom": 6.0, "centre_eV": -13.69, "lower_mark_eV": -14.2, "upper_mark_eV": -12.5}, "As 4s": {"electrons_per_atom": 1.7, "centre_eV": -10.69, "lower_mark_eV": -13.6, "upper_mark_eV": -6.5}, "As 4p": {"electrons_per_atom": 3.9, "centre_eV": -2.78, "lower_mark_eV": -7.3, "upper_mark_eV": -0.9}}, "shares_within_0.3_eV_of_the_valence_band_top_percent": {"As 4p": 77, "Ba 5d": 12, "As 4s": 1, "the rest": 10}, "shares_within_0.3_eV_of_the_conduction_band_bottom_percent": {"As 4p": 55, "Ba 5d": 16, "As 4s": 12, "the rest": 17}, "shares_of_the_highest_filled_state_percent": {"As 4p": 81, "Ba 5d": 11, "As 4s": 1, "the rest": 8}, "shares_of_the_lowest_empty_state_percent": {"As 4p": 54, "As 4s": 14, "Ba 5d": 9, "the rest": 22}}, "structure": {"cell": {"a": 9.576, "b": 8.686, "c": 9.191, "beta": 120.07}, "sites": [["Rb", "4g", 0, 0.2388, 0], ["Ba", "4i", 0.2599, 0, 0.4873], ["As", "4i", 0.1925, 0, 0.7998], ["As", "8j", 0.0437, 0.2361, 0.6524]], "relaxed_in": "r²SCAN+rVV10", "starting_structure": "a guess, made by putting other elements into another crystal's structure, and relaxing or resizing it with learned potentials"}, "ground_state": {"method": "r²SCAN+rVV10", "program": "our DFT code", "energy_above_hull_meV_per_atom": 29, "magnetic_order": "none"}, "notes_on_the_results": {"notes": ["The highest energy at which Rb 4p holds most of the states is −12.08 eV, with no empty range between that and the next filled states. The highest energy at which Ba 5p holds most of the states is −13.43 eV, and the next band begins 0.15 eV above that.", "The remaining notes are on the crystal's structure and ground state.", "At its size, the gap in r²SCAN+rVV10 is typically 20 to 40% too narrow, by our tests, and can be under half the real one."]}, "run_times": {"this_property": ["Our DFT code, r²SCAN+rVV10 single point with density of states, 2 runs (10 atoms, 5×5×5 k-mesh, 10×10×10 k-mesh for the density of states): 42 s to 2.0 min each on 16 vCPUs.", "Of these, the runs added for the analysis of the shells (methods run: r²SCAN+rVV10) used 32 vCPU-minutes.", "Of these, the runs added for the analysis of the band edges (methods run: r²SCAN+rVV10) used 11 vCPU-minutes.", "A calculation may also rest on runs that weren't added for it."]}}